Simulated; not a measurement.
{"film": "amorphous In–Zn oxide (In:Zn = 1:2)", "defect": "an oxygen vacancy", "series": "Oxygen vacancies in amorphous In–Zn oxide (In:Zn = 1:2), from site to site", "method": "Plane-wave PAW DFT in our DFT code, at the one k-point (¼, ¼, ¼) and at the film's own fixed lattice. r²SCAN found the structures, with the middle of a smooth cutoff at 330 eV in the searches and then at 540 eV. HSE06, DD-PBE0 and HISS are single points at those structures, at 510 eV. DD-PBE0 has 1/ε∞ = 0.249 of exact exchange, by the film's calculated ε∞, and HISS is a double range-separated hybrid. An even number of electrons was relaxed without spin, and then tested for a lower magnetic state in r²SCAN, but in the hybrids only at saddles with a narrow gap. \"HSE06, relaxed\" is no single point, but has each structure converged again in HSE06. At each charge DFT relaxed starting structures about the site, and for a full shell that stayed there a learned potential proposed more. The lowest form at the site was taken, which needn't be the lowest in the cell. Where hops were searched, it then settled, step by step, into any lower minimum that it reaches with its electrons kept, either over less than 0.2 eV or, if that minimum is no hop away, by a way no higher than its lowest hop. Values are for the settled form unless they say otherwise. A vacancy lies at that O site of the perfect film which is left over when all O are matched to those by the least movement, so it can move while trapped electrons stay on some of the same metals. An ionised one often settles at another site, and its main level then includes that move. Annealing, which wasn't done, would let an ionised one find lower sites and the glass close up further about it, and so raise its levels. A hop moves an O or H by over 1.5 Å to another site, or changes what an H is bonded to. It keeps any trapped electrons at every minimum and saddle on its way, and in r²SCAN has a barrier back of at least 0.15 eV. Its barrier is r²SCAN's highest saddle over the start, with no zero-point energy or correction for images. Where it has several, those within 0.1 eV of that one were tested too, and some lower ones, as where its prefactor is large. Its rate adds the waiting time over any of them that lengthens the wait by a quarter or more in some method. An untested one may still be the slowest. A rate is along that one way, and counts no time in any minimum but the start. A hop's end may fall further. A single hop may be undone, so these aren't the activation energies of diffusion. Climbing-image nudged elastic bands (NEBs) ran towards the likeliest neighbouring minima. A saddle was sought at each hump, and any that converged was relaxed down both sides, until saddles, or NEBs with no hump, joined the two ends, or a few rounds had run. The lowest hops found are given, with each sort of end in turn. Rates are from harmonic transition-state theory with quantum modes and no thermal expansion, times Skodje and Truhlar's tunnelling factor for a parabolic barrier. A prefactor is one saddle's rate divided by exp(−barrier/kT), so it includes the zero-point energy, which the barrier leaves out. Every method's rate has r²SCAN's prefactor, in which any other mode within 15 cm⁻¹ of zero counts as 15. The modes are the whole cell's, at the lower cutoff. Structures and charges are r²SCAN's. In, Ga and Zn count as bonded to O within 2.65, 2.35 and 2.5 Å, and to H within 2.45, 2.2 and 2.25. A bond to O is broken or made if it passes that by 0.15 Å on both sides. Coordinates are in Å from the O, the vacant site, the H or the middle of two H.", "film's_making": "The film is modelled by 7 cubic, periodic and stoichiometric cells of 156 atoms, with no surface and no hydrogen of their own. A learned potential cooled each from a melt, at 10 K/ps from 1,900 to 700 K, at no pressure. 1 more of this film's cells was dropped for beginning to crystallise. r²SCAN relaxed the cells to zero pressure, though a cube keeps a shear stress of about 1 GPa, and aged them: it put a vacancy (neutral, and +2) or a proton at each O, or a hydride beside each metal atom, relaxed, undid that and relaxed again, and kept any form that was over 0.04 eV lower with no O–O or metal–metal bond. A wider search can still find lower ones. A sputtered or ALD film isn't made so, and its structure may differ.", "known_errors": "At 34 sites r²SCAN's search was repeated with twice the effort and another seed. Of their 50 lowest barriers, 37 stayed within 0.05 eV. The rest moved by a median of 24%, and three several-fold, mostly as the defect began in another form. At the full cutoff and with opposite finite differences, 12 hops' r²SCAN prefactors moved by 0.08 of a decade (root mean square; 20%), but the harmonic approximation itself wasn't tested. Converged again in cells eight times as large, in r²SCAN at the lower cutoff, 61 barriers moved by 0.10 eV (root mean square; 12% of their mean), and most where the defect rearranges the film widely. Nine more had saddles whose filled level lay over r²SCAN's conduction edge or within 0.3 eV of it, and at least four of those ionised. Even with their electrons kept at the defect, the nine fell by 25% on average (17% in HSE06 at those structures), and two by over 75%. At the same structures, 31 r²SCAN barriers differed in VASP by 0.05 eV (root mean square; 6%). Against the RPA at the same structures, 36 barriers of defects with H were on average 12% lower in r²SCAN, and 7 to 8% in HSE06 and DD-PBE0, while HISS's scattered by 12%. For 24 of bare vacancies, the root mean square difference was 5% in HSE06 and DD-PBE0, 10% in r²SCAN and 14% in HISS. ", "lab_check": "We found no measured barrier or rate that is known to be this defect's, so these values are unchecked. Models of films' anneals and transistors' drift that were built on like calculations have missed their tests against measurements.", "cell": {"atoms": "In24 Zn48 O84", "side_Å": 12.46, "film's_density_g/cm³": 6.17}, "site": "cell 1, site 143 (In2Zn2), an O that was chosen at random, apart from its cell's others", "charges": [{"charge": "+2", "start": {"vacant_O_site_in_the_perfect_film": {"its_metals_(and_how_many_O_each_has)": "Zn at 1.99 Å (4 O), Zn at 1.99 Å (5 O), In at 2.11 Å (5 O), In at 2.23 Å (6 O)", "Bader_charge_e": -1.28, "electron's_potential_energy_over_the_mean_at_O_eV": 0.17}}, "search": "12 relaxations at neighbouring places, 22 NEBs and 26 saddles, after pooling with another search in this cell", "hops": [{"hop": "the vacancy moves", "saddles_on_the_way": 1, "film's_change": {"furthest_move": "O by 2.55 Å", "move_over_0.5_Å": "1 O, 1 In and 1 Zn", "bonds_broken": "2 In–O", "bonds_made": "2 In–O and 2 Zn–O"}, "saddle": {"its_unstable_mode_moves_most": "O", "moving_O's_metals": "Zn at 1.83 Å (3 O), In at 2.03 Å (4 O), In at 2.55 Å (6 O)", "atoms_within_3.5_Å_of_the_moving_O_xyz": "O 0.00 0.00 0.00; Zn -0.82 1.44 -0.78; In -0.99 -0.51 1.70; In 2.18 -1.28 -0.29; O 1.67 -1.13 1.76; O 2.75 0.77 -0.28; Zn 1.77 1.65 -1.75; O -2.65 0.99 -1.22; In 2.27 0.84 1.98; O 0.84 -2.95 -0.77; O -0.88 -2.58 1.62; O 0.13 2.96 -1.29; O 1.34 0.10 -2.94; O -3.02 0.16 1.70", "imaginary_wavenumber_cm⁻¹": 87}, "end": {"metals_about_the_emptied_site": "In2Zn2"}, "end_over_the_start_eV": {"r²SCAN": -0.7, "HSE06": -0.83, "DD-PBE0": -0.82, "HISS": -0.89, "HSE06, relaxed": -0.82}, "barrier_eV": {"r²SCAN": 0.25, "HSE06": 0.14, "DD-PBE0": 0.15, "HISS": 0.11, "HSE06, relaxed": 0.16}, "barrier's_range_across_methods": {"eV": 0.14, "percent_of_their_mean": 88}, "zero-point_change_eV": -0.02, "rates": {"100 °C": {"prefactor_THz": 26.0, "log10_of_the_rate_per_second": {"r²SCAN": 10.0, "HSE06": 11.5, "DD-PBE0": 11.5, "HISS": 11.9, "HSE06, relaxed": 11.3}, "range_in_decades": 1.9}, "250 °C": {"prefactor_THz": 26.0, "log10_of_the_rate_per_second": {"r²SCAN": 11.0, "HSE06": 12.0, "DD-PBE0": 12.0, "HISS": 12.4, "HSE06, relaxed": 11.9}, "range_in_decades": 1.4}, "400 °C": {"prefactor_THz": 26.0, "log10_of_the_rate_per_second": {"r²SCAN": 11.5, "HSE06": 12.3, "DD-PBE0": 12.3, "HSE06, relaxed": 12.3}, "range_in_decades": 0.8}}, "notes": ["No rate is given where the highest saddle counted, with its zero-point energy, is under 2kT, or where it would pass kT/h, as the theory then fails."]}, {"hop": "the vacancy moves", "saddles_on_the_way": 3, "film's_change": {"furthest_move": "O by 1.89 Å", "move_over_0.5_Å": "1 O, 1 In and 1 Zn", "bonds_broken": "2 In–O and 3 Zn–O", "bonds_made": "2 In–O and 4 Zn–O"}, "saddle": {"its_unstable_mode_moves_most": "O", "moving_O's_metals": "Zn at 1.95 Å (4 O), Zn at 2.03 Å (4 O), In at 2.06 Å (5 O)", "atoms_within_3.5_Å_of_the_moving_O_xyz": "O 0.00 0.00 0.00; Zn 0.98 0.52 1.61; Zn -1.88 0.77 -0.06; In -0.12 -1.32 -1.58; O -2.19 -0.64 -1.36; Zn 0.94 2.55 -0.60; O -1.06 2.56 -0.35; Zn -1.31 -1.63 1.97; O 0.39 -0.99 2.73; O 2.69 -0.38 1.18; O 1.01 2.48 1.44; O 2.19 -1.79 -1.51; In 3.10 0.01 -1.00", "imaginary_wavenumber_cm⁻¹": 112}, "end": {"metals_about_the_emptied_site": "InZn3"}, "end_over_the_start_eV": {"r²SCAN": -0.29, "HSE06": -0.32, "DD-PBE0": -0.32, "HISS": -0.31, "HSE06, relaxed": -0.31}, "barrier_eV": {"r²SCAN": 0.31, "HSE06": 0.23, "DD-PBE0": 0.23, "HISS": 0.2, "HSE06, relaxed": 0.24}, "barrier's_range_across_methods": {"eV": 0.11, "percent_of_their_mean": 46}, "zero-point_change_eV": -0.01, "other_saddles_that_slow_it": [{"over_r²SCAN's_highest_eV": {"r²SCAN": -0.17, "HSE06": -0.1, "DD-PBE0": -0.1, "HISS": -0.04}, "imaginary_wavenumber_cm⁻¹": 68, "zero-point_change_eV": -0.02, "prefactor_THz": {"100 °C": 8.5, "250 °C": 8.2, "400 °C": 8.0}}], "rates": {"100 °C": {"prefactor_THz": 7.2, "log10_of_the_rate_per_second": {"r²SCAN": 8.7, "HSE06": 9.7, "DD-PBE0": 9.7, "HISS": 10.1, "HSE06, relaxed": 9.7}, "range_in_decades": 1.4}, "250 °C": {"prefactor_THz": 7.3, "log10_of_the_rate_per_second": {"r²SCAN": 9.9, "HSE06": 10.6, "DD-PBE0": 10.6, "HISS": 10.8, "HSE06, relaxed": 10.6}, "range_in_decades": 0.9}, "400 °C": {"prefactor_THz": 7.3, "log10_of_the_rate_per_second": {"r²SCAN": 10.5, "HSE06": 11.1, "DD-PBE0": 11.1, "HISS": 11.2, "HSE06, relaxed": 11.0}, "range_in_decades": 0.7}}, "notes": ["Its rates count the other saddle given too, while the barrier and the prefactor beside them are those of r²SCAN's highest alone. A height over it is from single points at both saddles, as the search left them, with spin tested only at a narrow gap. Relaxed HSE06 takes HSE06's."]}, {"hop": "the vacancy moves", "saddles_on_the_way": 5, "at_the_highest": "a rearrangement on the way", "film's_change": {"furthest_move": "O by 2.76 Å", "move_over_0.5_Å": "2 O, 1 In and 5 Zn", "bonds_broken": "3 In–O and 4 Zn–O", "bonds_made": "3 In–O and 7 Zn–O"}, "saddle": {"its_unstable_mode_moves_most": "O", "moving_O's_metals": "Zn at 1.89 Å (4 O), Zn at 1.92 Å (4 O), Zn at 1.96 Å (4 O)", "atoms_within_3.5_Å_of_the_moving_O_xyz": "O 0.00 0.00 0.00; Zn -1.21 1.13 -0.90; Zn 1.80 0.63 0.23; Zn -1.14 -1.29 0.94; O 1.47 2.35 -0.56; O 0.43 -2.48 1.41; O 1.78 0.45 2.30; Zn 0.64 -1.18 -2.72; O -1.45 -2.66 -0.43; O -2.58 0.02 -1.76; In -0.02 1.26 2.89; O -2.89 -0.45 1.33; O -0.57 1.94 -2.64; In 0.62 -3.29 -0.53; Zn 1.72 -1.51 2.56", "imaginary_wavenumber_cm⁻¹": 121}, "end": {"metals_about_the_emptied_site": "InZn3"}, "end_over_the_start_eV": {"r²SCAN": 0.0, "HSE06": -0.16, "DD-PBE0": -0.15, "HISS": -0.25, "HSE06, relaxed": -0.16}, "barrier_eV": {"r²SCAN": 0.43, "HSE06": 0.33, "DD-PBE0": 0.33, "HISS": 0.3, "HSE06, relaxed": 0.33}, "barrier's_range_across_methods": {"eV": 0.14, "percent_of_their_mean": 40}, "zero-point_change_eV": 0.0, "other_saddles_that_slow_it": [{"over_r²SCAN's_highest_eV": {"r²SCAN": -0.03, "HSE06": -0.1, "DD-PBE0": -0.09, "HISS": -0.12}, "imaginary_wavenumber_cm⁻¹": 87, "zero-point_change_eV": 0.0, "prefactor_THz": {"100 °C": 6.0, "250 °C": 6.2, "400 °C": 6.3}}], "rates": {"100 °C": {"prefactor_THz": 10.0, "log10_of_the_rate_per_second": {"r²SCAN": 6.9, "HSE06": 8.5, "DD-PBE0": 8.5, "HISS": 9.0, "HSE06, relaxed": 8.5}, "range_in_decades": 2.1}, "250 °C": {"prefactor_THz": 11.0, "log10_of_the_rate_per_second": {"r²SCAN": 8.6, "HSE06": 9.8, "DD-PBE0": 9.7, "HISS": 10.1, "HSE06, relaxed": 9.8}, "range_in_decades": 1.6}, "400 °C": {"prefactor_THz": 11.0, "log10_of_the_rate_per_second": {"r²SCAN": 9.5, "HSE06": 10.5, "DD-PBE0": 10.4, "HISS": 10.7, "HSE06, relaxed": 10.4}, "range_in_decades": 1.3}}, "notes": ["Its rates count the other saddle given too, while the barrier and the prefactor beside them are those of r²SCAN's highest alone. A height over it is from single points at both saddles, as the search left them, with spin tested only at a narrow gap. Relaxed HSE06 takes HSE06's."]}]}, {"charge": "0", "start": {"vacant_O_site_in_the_perfect_film": {"its_metals_(and_how_many_O_each_has)": "Zn at 1.99 Å (4 O), Zn at 1.99 Å (5 O), In at 2.11 Å (5 O), In at 2.23 Å (6 O)", "Bader_charge_e": -1.28, "electron's_potential_energy_over_the_mean_at_O_eV": 0.17}, "trapped_electrons": {"of_the_highest_filled_level": "Zn with 3 O has 11% (and gains 0.30 e), In with 5 O has 10% (and gains 0.44 e), Zn with 4 O has 5% (and gains 0.11 e)", "closest_of_those_metals": "Zn–In at 2.67 Å, against 2.83 in the perfect film"}}, "search": "13 relaxations at neighbouring places, 12 NEBs and 13 saddles", "ionising": "It can give electrons to the conduction band. In r²SCAN the lowest such way found has its top 0.00 eV over the start. That is only an upper bound, and has no rate, since the band lies well over its true edge at this k-point.", "hops": "None with a converged saddle and its electrons trapped all the way was found within about 3.5 eV, which doesn't show that there is none."}], "note_on_the_runs": "A run of rough relaxations has up to four, with the time of all and the steps of the longest.", "run_times": ["rough r²SCAN relaxations of a search, in our DFT code, 7 runs (155 atoms): 52 to 272 s each on 8 vCPUs (AMD EPYC).", "rough r²SCAN bands, with their saddles and descents, in our DFT code, 34 runs (155 atoms): 76 to 1,030 s each on 8 vCPUs (AMD EPYC).", "a rough r²SCAN saddle and its descents, in our DFT code (155 atoms): 245 s on 4 vCPUs (AMD EPYC).", "r²SCAN saddle search and single point, in our DFT code, 3 runs (155 atoms): 158 to 455 s each on 8 vCPUs (AMD EPYC, AMD EPYC 9755).", "single points in HSE06, DD-PBE0, HISS, with the search for lower states, in our DFT code, 2 runs (155 atoms): 35 to 36 s each on one H100.", "HSE06 saddle search and single point, in our DFT code (155 atoms): 24 s on one H100.", "r²SCAN relaxation and single point, in our DFT code, 4 runs (155 atoms): 127 to 278 s each on 8 vCPUs (AMD EPYC, AMD EPYC 9755).", "HSE06 relaxation and single point, in our DFT code (155 atoms): 20 s on one H100.", "the whole cell's rough r²SCAN force constants, by finite differences, in our DFT code, 3 runs (155 atoms): 127 to 150 s each on one H200.", "the whole cell's rough r²SCAN force constants, by finite differences, in our DFT code, 5 runs (155 atoms): 142 to 188 s each on one H100.", "single points in HSE06, DD-PBE0, HISS, with the search for lower states, in our DFT code, 4 runs (155 atoms): 33 to 51 s each on one H200.", "HSE06 saddle search and single point, in our DFT code, 2 runs (155 atoms): 23 to 24 s each on one H200.", "HSE06 relaxation and single point, in our DFT code, 2 runs (155 atoms): 17 to 18 s each on one H200.", "single points in r²SCAN, HSE06, DD-PBE0, HISS, with the search for lower states, in our DFT code, 6 runs (155 atoms): 38 to 50 s each on one H100."]}